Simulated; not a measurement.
{"property": "migration barrier, by several methods", "host": "Y2O3", "host_structure": "bixbyite", "defect": "vacancy of O", "charge": 2, "unpaired_electrons": 0, "definition": "One hop of an atom of O into the fully charged vacancy, over the shortest distance between two sites of that element (in r²SCAN's perfect crystal, 2.92 Å), counted from the lower of its two ends. It had one elastic band, and no other path or form was sought, so it needn't be the barrier to long-range diffusion. That charge needn't be the stable one.", "in_every_method": "The structures are r²SCAN's, in fixed supercells on the host's r²SCAN lattice, and the other methods' values are at those. A method shares the doubts of those that it builds on. There is no zero-point, thermal or spin–orbit term, and the two functionals have no added dispersion term. The supercells have no spin polarisation. A charged cell has a uniform background, and no correction, which would nearly cancel in a barrier.", "check_against_measurements": "The measured barriers were in cubic halides, LiH, MgO and SrTiO₃, and all but one were under 1 eV, so they say little of other oxides, nitrides or higher charges, whose errors may be several times as large.", "methods": [{"method": "r²SCAN", "program": "dft", "how": "Plane-wave PAW DFT at 520 eV, in 320 sites. The structures were relaxed with Γ alone, and the value is from single points with one mean-value k-point.", "known_error": "It missed 18 measured barriers of vacancies in simple salts and oxides by 0.10 eV on average (at worst 0.34 too low).", "barrier_eV": 0.97, "energies_of_the_band's_images_as_relaxed_eV": [0.0, 0.21, 0.73, 0.97, 0.73, 0.21, 0.0]}, {"method": "HSE06", "program": "dft", "how": "r²SCAN's value, plus the change from r²SCAN to HSE06 in self-consistent single points, in 80 sites at 520 eV with 2×2×2 k-points.", "known_error": "It missed 18 measured barriers of vacancies in simple salts and oxides by 0.12 eV on average (at worst 0.38 too low).", "barrier_eV": 0.94}, {"method": "RPA+ on r²SCAN's orbitals", "program": "dft", "how": "r²SCAN's value, plus the change from r²SCAN to exact exchange with random-phase correlation and a local short-range correction, evaluated once on r²SCAN's orbitals. That is for the whole cell of 80 sites at 500 eV, without the cores' correlation, at the one k-point (½, ½, 0).", "known_error": "It missed 18 measured barriers of vacancies in simple salts and oxides by 0.09 eV on average (at worst 0.33 too low). Another k-point moved its change by up to 0.24 eV in a test with a small gap, and by 0.03 or less in four others.", "barrier_eV": 1.02, "each_run_with_its_scf": ["13.7 minutes on 32 vCPUs, with 18 GiB", "14.8 minutes on 32 vCPUs, with 18 GiB"]}, {"method": "RPA+ on HSE06's orbitals", "program": "dft", "how": "HSE06's value, plus the change from HSE06 to exact exchange with random-phase correlation and a local short-range correction, evaluated once on HSE06's orbitals. That is for the whole cell of 80 sites at 500 eV, without the cores' correlation, at the one k-point (½, ½, 0).", "known_error": "It missed 18 measured barriers of vacancies in simple salts and oxides by 0.09 eV on average (at worst 0.34 too low). Other k-points moved its change by up to 0.05 eV in five hops in Si and Ge.", "barrier_eV": 1.02, "each_run_with_its_scf": ["18.4 minutes on 32 vCPUs, with 21 GiB", "16.7 minutes on 32 vCPUs, with 21 GiB"]}, {"method": "CCSD(T) embedded in RPA+", "program": "dft", "how": "The value in RPA+ on HSE06's orbitals, plus the change when coupled cluster with singles, doubles and perturbative triples replaces it for 64 electrons on and around 4 O and 4 Y, in the same cell and at the same k-point. It keeps about 8 to 11 virtual natural orbitals for each occupied one, with an MP2 correction for more. The rest of the crystal stays in RPA+.", "known_error": "It missed 18 measured barriers of vacancies in simple salts and oxides by 0.09 eV on average (at worst 0.34 too low). A larger region or more virtual orbitals moved it by up to 0.03 eV in five simple closed-shell hops.", "barrier_eV": 1.01, "each_run_with_its_scf_and_rpa": ["54.6 minutes on 32 vCPUs, with 38 GiB", "53.1 minutes on 32 vCPUs, with 42 GiB"]}], "warnings_in_those_runs": {"correlation_precision": "With these settings, the correlated method runs partly below double precision."}, "structures": {"about": "r²SCAN's places in the smaller cell, in Å, of the atoms near the change, at the minimum and then at the saddle, where like atoms are paired by nearness. A star marks CCSD(T)'s region.", "unit_cell_ang": [[-5.305, 5.305, 5.305], [5.305, -5.305, 5.305], [5.305, 5.305, -5.305]], "supercell_ang": [[0.0, 10.609, 0.0], [10.609, 0.0, 0.0], [0.0, 0.0, -10.609]], "atoms": ["O* 0.00 0.00 0.00 → -1.19 0.21 0.49", "Y* -0.91 -1.61 1.30 → -0.99 -1.66 1.40", "Y* -1.34 1.29 -1.24 → -1.49 1.37 -1.25", "Y* 1.53 0.88 1.56 → 1.53 0.89 1.66", "Y* 1.54 -1.45 -1.14 → 1.62 -1.58 -1.21", "O* 0.07 -0.40 2.86 → 0.15 -0.44 2.88", "O* -2.28 2.59 0.28 → -2.34 2.86 0.23", "O* 0.55 -2.87 0.39 → 0.56 -2.81 0.35", "O 2.98 -0.39 0.26 → 2.82 -0.40 0.27", "Y -3.87 1.70 1.66 → -3.75 1.65 1.60", "O -2.29 -0.38 -2.39 → -2.30 -0.36 -2.45", "O 0.20 2.39 -2.19 → 0.20 2.33 -2.13"]}, "run_times": ["r²SCAN relaxation of the crystal, in the DFT code (40 atoms): 29 s on 16 vCPUs (AMD EPYC).", "r²SCAN relaxation, in the DFT code, 4 runs (79 to 319 atoms): 16 to 99 s each on 16 vCPUs (AMD EPYC).", "r²SCAN elastic band, in the DFT code, 2 runs (79 to 319 atoms): 46 to 260 s each on 32 vCPUs (AMD EPYC).", "r²SCAN single point, in the DFT code, 4 runs (79 to 319 atoms): 21 to 112 s each on 16 vCPUs (AMD EPYC).", "HSE06 single point, in the DFT code, 2 runs (79 atoms): 100 to 105 s each on 16 vCPUs (AMD EPYC).", "RPA+ single point on r²SCAN's orbitals, in the DFT code, 2 runs (79 atoms): 822 to 891 s each on 32 vCPUs (AMD EPYC).", "RPA+ single point on HSE06's orbitals, in the DFT code, 2 runs (79 atoms): 1,004 to 1,108 s each on 32 vCPUs (AMD EPYC).", "CCSD(T) within RPA+ single point on HSE06's orbitals, in the DFT code, 2 runs (79 atoms): 3,185 to 3,278 s each on 32 vCPUs (AMD EPYC)."]}